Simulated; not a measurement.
{"material": "Pnma Ca₂SiO₄(010) on Pca2₁ HfO₂(210)", "family": "junctions of semiconductors and insulators", "design": {"substrate": "HfO2 Pca2_1", "film": "Ca2SiO4", "fit": 1}, "method": "One abrupt interface between two stoichiometric slabs in vacuum, at 0 K, with the film strained to the substrate. Indices are on the axes of each space group's standard setting. Each crystal was relaxed beforehand in r²SCAN+rVV10 in VASP. The learned potential PET-MAD ranked its faces and endings, and with D3 chose the arrangement, and but for magnetic metals and some other magnets set the film's thinning and inner displacements and each slab's far face, which DFT holds as they are. r²SCAN+rVV10 in our DFT code (PAW, 480 eV, dipole correction) relaxed up to 6 Å on each side of the interface, and the same atoms of each slab alone, for up to three pairs of endings. The values are those of the pair with the highest work of separation less the cost of its two cuts, which is the potential's less what the bare slabs gain in DFT. Band edges are those of the unstrained bulk crystals in HSE06, plus any spin–orbit shift from r²SCAN in VASP, lined up by the atoms' potentials in each slab's middle, and followed to the interface along any field there.", "check_against_measurements": {"summary": "The valence offsets were compared with published measurements on 103 pairs, whatever face was measured, and the conduction offsets on 40, many of them derived from measured gaps. They were 0.91 and 0.93 eV off (root mean square). Half of the valence offsets were within 0.38 eV, but 19 missed by over 1 eV, and the worst by 3.9 eV. Sorted afterwards, those with a face that is said to be made neutral by a partly filled plane, or with a warning of a field, did no better than predicting no change, and those with a gap of over 6 eV were about 1.2 eV off. The work and the dipole are unchecked. About a fifth of the library was added after this comparison: most of its magnets, ordered alloys and semimetals, every crystal of over 24 atoms, and those with Pr, Nd or a noble gas.", "properties": {"valence offset": {"bar": "missed, with a mean error in a change of 0.92 eV, against a bar of 0.35 and 1.76 for predicting no change", "least_change_taken_as_resolved": "0.95 eV"}, "conduction offset": {"bar": "missed, with a mean error in a change of 0.70 eV, against a bar of 0.35 and 1.42 for predicting no change", "least_change_taken_as_resolved": "0.95 eV"}}}, "warnings": ["Only those faces of Ca₂SiO₄ that have small cells were tried, so it may have one of lower energy.", "Nothing tests how far the two crystals would react in time, or whether this interface could be grown. Other faces, endings or oxygen contents can give very different values."], "caution": "Some of these results are doubtful; see the notes after them.", "substrate": {"formula": "HfO2", "space_group": "Pca2_1", "lattice_lengths_A": [5.223, 5.015, 5.037], "face": "(210)", "cells_in_the_ending": 1, "outer_planes_before_relaxing": "HfO, HfO at 0.3 Å, O₃ at 0.7 Å, O₂ at 1.1 Å", "on_the_relaxed_bare_face": "each element's outermost atom lies at a depth of 0.0 Å for O and 0.7 Å for Hf", "hse06_gap_eV": 6.04, "r2scan_rvv10_gap_without_spin_orbit_coupling_eV": 4.95, "spin_orbit_coupling_included": true, "bare_ionisation_energy_eV": 7.77, "bare_electron_affinity_eV": 1.72}, "film": {"formula": "Ca2SiO4", "space_group": "Pnma", "lattice_lengths_A": [11.174, 6.745, 5.072], "face": "(010)", "cells_in_the_ending": 1, "outer_planes_before_relaxing": "Ca, O₂ at 0.4 Å, Ca₂Si₂O₄ at 1.7 Å (the cut goes through a plane of Ca₂, and leaves it partly filled, with Ca)", "on_the_relaxed_bare_face": "each element's outermost atom lies at a depth of 0.0 Å for Ca, 0.0 Å for O and 1.4 Å for Si", "note": "The lattice lengths are the unstrained crystal's, and the bare levels the strained film's.", "hse06_gap_eV": 5.93, "r2scan_rvv10_gap_without_spin_orbit_coupling_eV": 4.7, "spin_orbit_coupling_included": false, "bare_ionisation_energy_eV": 6.39, "bare_electron_affinity_eV": 0.46}, "fit": "1 cell of Ca₂SiO₄(010) on 1 of HfO₂(210), with [001] along [001], in 57.0 Å² and 180 atoms; the film is strained by +1.2% and −0.7% in the plane and −0.1% along its normal", "values": {"valence_offset_eV": 0.19, "conduction_offset_eV": 0.08, "work_of_separation_J_per_m2": 2.46, "shortest_distance_across_A": 2.02, "interface_dipole_eV": -1.18, "alignment": "between types I and II, as the two conduction edges are nearly level"}, "standard_errors": {}, "definitions": {"valence_offset_eV": "The film's valence edge less the substrate's.", "conduction_offset_eV": "The film's conduction edge less the substrate's.", "work_of_separation_J_per_m2": "The energy to part the interface into two relaxed slabs, with the film still strained.", "shortest_distance_across_A": "The shortest distance between an atom of the substrate and one of the film.", "interface_dipole_eV": "How far joining raises the film's levels against the substrate's, from where a common vacuum level puts them."}, "search": ["the learned potential PET-MAD, with D3's dispersion, relaxed 32 placings, and has a work of separation of 2.54 J/m² for this one", "HfO₂ ends, before relaxing and in one cell of its face, in HfO, HfO at 0.3 Å, O₃ at 0.7 Å, O₂ at 1.1 Å", "Ca₂SiO₄ ends, before relaxing and in one cell of its face, in Ca, O₂ at 0.4 Å, Ca₂Si₂O₄ at 1.7 Å (the cut goes through a plane of Ca₂, and leaves it partly filled, with Ca)"], "other_endings": [], "bonding": "shortest distance across 2.02 Å (O–Hf, the film's atom first); contacts within 1.17 times their covalent radii and 0.7 Å of both atoms' shortest: O–Hf 3.5 per nm² at 2.02–2.03 Å, Ca–O 8.8 per nm² at 2.22–2.70 Å", "structure": {"cell_A": [[5.037, 0.0, 0.0], [0.0, 11.308, 0.0], [0.0, 0.0, 51.84]], "symbols": "O Hf Hf O O O O O O Hf Hf O O Hf Hf O O O O O O Hf Hf O O Hf Hf O O O O O O Hf Hf O O Hf Hf O O O O O O Hf Hf O O Hf Hf O O O O O O Hf Hf O O Hf Hf O O O O O O Hf Hf O O Hf Hf O O O O O O Hf Hf O O Hf Hf O O O O O O Hf Hf O Ca O O Ca Ca Si Si O O O O O O Ca Ca O O Ca Ca Si Si O O O O O O Ca Ca O O Ca Ca Si Si O O O O O O Ca Ca O O Ca Ca Si Si O O O O O O Ca Ca O O Ca Ca Si Si O O O O O O Ca Ca O O Ca Ca Si Si O O O O O O Ca", "substrate_atoms": 96, "positions_from_the_learned_potential_A": [[0.89, 6.33, 6.59], [2.06, 5.0, 7.41], [0.14, 10.59, 7.26], [1.14, 0.82, 6.58], [1.35, 8.99, 7.37], [3.92, 8.88, 7.53], [0.92, 3.38, 7.55], [3.43, 3.36, 7.63], [3.42, 0.03, 7.94], [2.26, 1.74, 7.97], [0.12, 7.4, 8.09], [3.45, 6.15, 8.3], [0.9, 10.84, 9.06], [2.62, 9.5, 8.96], [4.83, 3.63, 9.25], [0.98, 5.5, 9.1], [1.15, 2.04, 9.68], [3.68, 1.97, 9.87], [1.32, 8.01, 9.8], [3.85, 7.97, 9.99], [3.19, 4.41, 10.29], [2.59, 6.34, 10.32], [4.98, 0.49, 10.65], [3.27, 10.61, 10.6], [0.64, 3.85, 11.31], [2.44, 2.75, 11.38], [0.01, 8.21, 11.67], [0.72, 10.09, 11.67], [1.26, 6.49, 11.98], [3.78, 6.42, 12.12], [1.26, 1.2, 12.17], [3.78, 1.12, 12.31], [3.21, 8.82, 12.59], [2.52, 10.73, 12.61], [0.0, 4.92, 12.92], [3.21, 3.81, 12.92], [0.69, 8.25, 13.68], [2.52, 7.14, 13.69], [0.0, 1.33, 13.99], [0.69, 3.24, 14.02], [1.26, 10.94, 14.3], [3.78, 10.86, 14.44], [1.26, 5.64, 14.48], [3.78, 5.57, 14.63], [3.21, 1.96, 14.9], [2.52, 3.87, 14.93], [0.0, 9.37, 15.23], [3.21, 8.26, 15.24], [0.69, 1.39, 16.0], [2.52, 0.28, 16.01], [0.0, 5.78, 16.31], [0.69, 7.69, 16.33], [1.26, 4.08, 16.61], [3.78, 4.0, 16.75], [1.26, 10.09, 16.8], [3.78, 10.02, 16.94], [3.21, 6.41, 17.22], [2.52, 8.32, 17.25], [0.0, 2.51, 17.55], [3.21, 1.4, 17.56], [0.69, 5.84, 18.32], [2.52, 4.73, 18.32], [0.0, 10.23, 18.62], [0.69, 0.83, 18.65], [1.26, 8.53, 18.93], [3.78, 8.45, 19.07], [1.26, 3.23, 19.12], [3.78, 3.14, 19.31], [3.27, 10.87, 19.62], [2.52, 1.45, 19.59], [4.98, 6.91, 19.84], [3.18, 5.76, 19.92], [0.8, 10.37, 20.65], [2.49, 9.18, 20.64], [0.04, 3.32, 20.95], [0.69, 5.24, 20.96], [1.33, 1.74, 21.27], [3.84, 1.6, 21.46], [1.16, 7.69, 21.32], [3.66, 7.54, 21.51], [3.47, 4.11, 22.15], [2.36, 5.94, 21.94], [0.07, 0.12, 22.28], [3.56, 9.93, 22.3], [0.91, 3.52, 23.0], [2.65, 2.27, 23.13], [4.77, 8.04, 23.13], [1.02, 9.58, 23.28], [1.0, 6.46, 23.56], [3.55, 6.25, 23.68], [1.4, 0.77, 23.64], [3.85, 0.68, 23.89], [3.73, 8.75, 24.78], [2.59, 10.44, 24.22], [4.72, 4.64, 24.06], [3.31, 3.39, 24.73], [4.64, 0.7, 45.26], [4.37, 9.54, 44.76], [3.4, 2.72, 45.23], [4.71, 4.44, 43.86], [2.38, 9.92, 43.48], [2.6, 2.25, 43.9], [4.66, 8.18, 43.82], [4.07, 6.65, 44.1], [3.19, 0.72, 43.67], [0.97, 2.17, 43.98], [1.21, 8.07, 43.62], [3.21, 3.13, 42.64], [3.84, 8.59, 42.41], [2.42, 6.75, 42.37], [4.81, 1.33, 42.1], [1.21, 10.78, 41.76], [0.77, 4.94, 41.84], [4.85, 9.29, 40.49], [2.36, 3.73, 40.47], [1.95, 0.16, 40.47], [0.18, 5.76, 40.53], [0.88, 7.24, 40.55], [1.32, 1.69, 40.46], [3.57, 0.18, 40.51], [3.6, 5.77, 40.51], [0.83, 5.03, 39.19], [1.3, 10.69, 39.18], [4.85, 1.21, 38.82], [2.33, 6.87, 38.82], [3.82, 8.7, 38.45], [3.35, 3.04, 38.45], [4.89, 4.39, 37.13], [2.29, 10.04, 37.13], [2.69, 2.32, 37.13], [4.49, 7.97, 37.13], [3.84, 6.44, 37.13], [3.33, 0.79, 37.13], [1.06, 2.29, 37.13], [1.07, 7.93, 37.14], [3.35, 3.04, 35.81], [3.83, 8.7, 35.82], [2.33, 6.87, 35.45], [4.85, 1.21, 35.45], [1.31, 10.69, 35.09], [0.83, 5.04, 35.09], [4.8, 9.34, 33.77], [2.37, 3.69, 33.77], [1.97, 0.11, 33.77], [0.17, 5.76, 33.77], [0.81, 7.29, 33.77], [1.32, 1.63, 33.77], [3.59, 0.14, 33.77], [3.58, 5.79, 33.77], [0.83, 5.03, 32.45], [1.3, 10.69, 32.45], [4.85, 1.21, 32.08], [2.33, 6.87, 32.08], [3.82, 8.7, 31.72], [3.35, 3.04, 31.72], [4.88, 4.36, 30.44], [2.31, 10.07, 30.42], [2.69, 2.32, 30.39], [4.47, 7.94, 30.41], [3.83, 6.42, 30.42], [3.35, 0.81, 30.38], [1.07, 2.3, 30.41], [1.06, 7.91, 30.41], [3.34, 3.1, 29.09], [3.8, 8.64, 29.09], [2.29, 6.84, 28.75], [4.86, 1.29, 28.62], [1.24, 10.69, 28.5], [0.79, 5.03, 28.41], [4.83, 9.39, 27.16], [2.37, 3.59, 27.0], [2.05, 0.05, 27.23], [0.09, 5.76, 27.13], [0.75, 7.25, 27.01], [1.5, 1.56, 27.08], [3.64, 11.28, 27.28], [3.51, 5.8, 27.03], [0.67, 4.9, 25.84], [1.61, 10.34, 25.99], [2.31, 6.97, 25.37]], "relaxed_positions_A": [[0.89, 6.33, 6.59], [2.06, 5.0, 7.41], [0.14, 10.59, 7.26], [1.14, 0.82, 6.58], [1.35, 8.99, 7.37], [3.92, 8.88, 7.53], [0.92, 3.38, 7.55], [3.43, 3.36, 7.63], [3.42, 0.03, 7.94], [2.26, 1.74, 7.97], [0.12, 7.4, 8.09], [3.45, 6.15, 8.3], [0.9, 10.84, 9.06], [2.62, 9.5, 8.96], [4.83, 3.63, 9.25], [0.98, 5.5, 9.1], [1.15, 2.04, 9.68], [3.68, 1.97, 9.87], [1.32, 8.01, 9.8], [3.85, 7.97, 9.99], [3.19, 4.41, 10.29], [2.59, 6.34, 10.32], [4.98, 0.49, 10.65], [3.27, 10.61, 10.6], [0.64, 3.85, 11.31], [2.44, 2.75, 11.38], [0.01, 8.21, 11.67], [0.72, 10.09, 11.67], [1.26, 6.49, 11.98], [3.78, 6.42, 12.12], [1.26, 1.2, 12.17], [3.78, 1.12, 12.31], [3.21, 8.82, 12.59], [2.52, 10.73, 12.61], [0.0, 4.92, 12.92], [3.21, 3.81, 12.92], [0.69, 8.25, 13.68], [2.52, 7.14, 13.69], [0.0, 1.33, 13.99], [0.69, 3.24, 14.02], [1.26, 10.94, 14.3], [3.78, 10.86, 14.44], [1.26, 5.64, 14.48], [3.78, 5.57, 14.63], [3.21, 1.96, 14.9], [2.52, 3.87, 14.93], [0.0, 9.37, 15.23], [3.21, 8.26, 15.24], [0.69, 1.39, 16.0], [2.52, 0.28, 16.01], [0.0, 5.78, 16.31], [0.69, 7.69, 16.33], [1.26, 4.08, 16.61], [3.78, 4.0, 16.75], [1.26, 10.09, 16.8], [3.78, 10.02, 16.94], [3.21, 6.41, 17.22], [2.52, 8.32, 17.25], [0.0, 2.51, 17.55], [3.21, 1.4, 17.56], [0.69, 5.84, 18.32], [2.52, 4.73, 18.32], [0.0, 10.23, 18.62], [0.69, 0.83, 18.65], [1.26, 8.53, 18.93], [3.78, 8.45, 19.07], [1.26, 3.23, 19.12], [3.78, 3.14, 19.3], [3.26, 10.86, 19.6], [2.52, 1.44, 19.59], [4.98, 6.91, 19.84], [3.17, 5.77, 19.91], [0.79, 10.36, 20.64], [2.49, 9.18, 20.65], [0.04, 3.32, 20.95], [0.67, 5.24, 20.96], [1.33, 1.73, 21.26], [3.84, 1.6, 21.45], [1.16, 7.69, 21.32], [3.66, 7.53, 21.51], [3.46, 4.1, 22.13], [2.36, 5.94, 21.94], [0.08, 0.12, 22.28], [3.56, 9.93, 22.3], [0.91, 3.52, 22.99], [2.66, 2.27, 23.13], [4.77, 8.04, 23.13], [1.03, 9.59, 23.26], [1.0, 6.46, 23.55], [3.55, 6.24, 23.68], [1.41, 0.77, 23.63], [3.86, 0.68, 23.88], [3.73, 8.75, 24.77], [2.59, 10.45, 24.23], [4.72, 4.65, 24.06], [3.32, 3.39, 24.72], [4.63, 0.69, 45.25], [4.36, 9.53, 44.75], [3.38, 2.71, 45.22], [4.7, 4.43, 43.85], [2.37, 9.9, 43.47], [2.59, 2.23, 43.89], [4.64, 8.16, 43.81], [4.06, 6.64, 44.09], [3.17, 0.7, 43.66], [0.96, 2.15, 43.98], [1.19, 8.05, 43.61], [3.19, 3.12, 42.63], [3.82, 8.58, 42.4], [2.41, 6.73, 42.36], [4.79, 1.31, 42.09], [1.19, 10.76, 41.75], [0.76, 4.93, 41.83], [4.83, 9.27, 40.48], [2.34, 3.71, 40.46], [1.93, 0.14, 40.46], [0.17, 5.74, 40.52], [0.86, 7.23, 40.54], [1.31, 1.68, 40.45], [3.55, 0.17, 40.5], [3.58, 5.75, 40.51], [0.82, 5.02, 39.18], [1.29, 10.67, 39.18], [4.83, 1.2, 38.81], [2.31, 6.85, 38.81], [3.81, 8.68, 38.44], [3.34, 3.03, 38.44], [4.88, 4.38, 37.13], [2.27, 10.03, 37.13], [2.67, 2.3, 37.13], [4.47, 7.95, 37.13], [3.82, 6.43, 37.13], [3.32, 0.78, 37.13], [1.05, 2.27, 37.13], [1.06, 7.92, 37.13], [3.34, 3.03, 35.81], [3.81, 8.68, 35.81], [2.31, 6.85, 35.44], [4.83, 1.2, 35.44], [1.29, 10.67, 35.08], [0.82, 5.02, 35.08], [4.79, 9.33, 33.76], [2.35, 3.67, 33.76], [1.95, 0.09, 33.76], [0.15, 5.75, 33.76], [0.8, 7.27, 33.76], [1.31, 1.62, 33.76], [3.58, 0.13, 33.76], [3.57, 5.78, 33.76], [0.82, 5.02, 32.44], [1.29, 10.67, 32.44], [4.83, 1.2, 32.07], [2.31, 6.85, 32.08], [3.81, 8.68, 31.71], [3.34, 3.03, 31.71], [4.87, 4.35, 30.45], [2.3, 10.06, 30.42], [2.67, 2.3, 30.38], [4.46, 7.92, 30.41], [3.81, 6.4, 30.41], [3.34, 0.79, 30.36], [1.05, 2.28, 30.39], [1.05, 7.9, 30.39], [3.32, 3.09, 29.08], [3.78, 8.62, 29.08], [2.29, 6.83, 28.75], [4.84, 1.29, 28.6], [1.22, 10.69, 28.49], [0.78, 5.02, 28.4], [4.81, 9.38, 27.16], [2.36, 3.58, 27.0], [2.03, 0.04, 27.22], [0.08, 5.75, 27.13], [0.75, 7.24, 27.0], [1.48, 1.55, 27.05], [3.63, 11.27, 27.26], [3.5, 5.79, 27.01], [0.66, 4.89, 25.82], [1.59, 10.32, 25.98], [2.31, 6.97, 25.37]], "largest_force_eV_per_A": 0.071}, "notes_on_the_results": {"warnings": ["Ca₂SiO₄'s bare levels, and so the dipole, are those of its partly filled plane, and may be far from a real surface's. So may the line-up, where the crystals hardly bond."]}, "run_times": ["structure search with the learned potential PET-MAD and D3 (180 atoms): 486 s on 16 vCPUs (AMD EPYC).", "r²SCAN+rVV10 potentials and edges of a bulk crystal in our DFT code, 2 runs (12 to 28 atoms): 10 to 15 s each on 16 vCPUs (AMD EPYC, Intel Xeon).", "HSE06 band edges of a bulk crystal in our DFT code (12 atoms): 11 s on 16 vCPUs (AMD EPYC).", "HSE06 band edges of a bulk crystal in our DFT code (28 atoms): 21 s on 60 vCPUs (AMD EPYC).", "r²SCAN+rVV10 relaxation of a slab in our DFT code, 3 runs (84 to 180 atoms): 88 to 526 s each on 16 vCPUs (AMD EPYC, Intel Xeon).", "r²SCAN+rVV10 single point of a slab in our DFT code, 3 runs (84 to 180 atoms): 36 to 166 s each on 16 vCPUs (AMD EPYC, Intel Xeon)."]}